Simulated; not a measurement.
{"series": "Thermal ALD on IrSi(011) with Si3H8", "what_changes": "the metal's precursor", "about": "These values are gathered from the members' own records, and the series may have further members that aren't given here. A pair of members is compared in the methods that have both. The methods disagree on it if two put it in opposite orders, each by more than any stated margin, and it's otherwise too close to tell if one is within that margin. Signs are counted likewise. A percentage is null where the mean size is within the margin. Agreement between methods doesn't show that they're right.", "quantities": [{"quantity": "the lowest temperature at which the film grows, limited or not, in K"}, {"quantity": "the lowest temperature at which the precursor by itself goes on depositing its metal, or a carbide, nitride, oxide or phosphide of it, in K", "methods_and_checks": ["Our own mean-field simulations of thermal ALD on one face of the film, every 25 °C from 50 to 650 °C, with rate constants from plane-wave DFT: rev-vdW-DF2's structures and vibrations, and each functional's single points. Doses are 10 Pa of the precursor for 2 s and 100 Pa of each co-reactant for 10 s. optB88-vdW is close kin to rev-vdW-DF2, and RPBE has no dispersion, which can give a molecule a false barrier to landing. The model has only the film's own surface and buries free carbon only where a quantity says so, so it can miss the decomposition that ends a real window. It assumes that by-products never return, so that an uphill cycle can run, that a dose of Si or B limits itself, and that just one layer of a compound film can react in a cycle, and mixes freely. It also assumes that H and a co-reactant's own species don't crowd the precursor's, though in DFT's layers they do. Many windows rest on that, so a note gives rev-vdW-DF2's value with shared crowding where it differs. Each cycle has its own list of steps, whose choice can change a carbon-bearing precursor's growth hundreds of times, and decide whether there is any. A full layer can jam, since a step's products need their whole size in it, which can give a false lack of growth. Growth can be very sensitive to those sizes: making one residue 7% smaller cut one cycle's a hundredfold, and giving fragments that differ only in H their own sizes, in place of one, moved some onsets by over 200 K, in several functionals alike. Growth counts as the film's where it's near its composition, the precursor doesn't go on depositing with its residues, and no one foreign solid stays favoured, with over one atom a nm² of its foreign elements on the face, through all the doses (in unlimited growth, the precursor's) of the last cycle, or of most of the last ones where they swing. One usually is after some dose, so a real film may be impure. Growth doesn't count as self-limited where a longer dose of the precursor, or of a co-reactant with Al or Zn, was found to raise the deposit steeply, to several layers. All four functionals put every checked deposition from a halide, a carbonyl or RuO4 too far uphill, by about half of its enthalpy's mean size, so a lack of growth, or etching, may be false even where they agree. This model missed our pass mark against published processes (70% of each outcome right, and temperatures within 50 K, better than guessing their median and 75% in order). So did an earlier version, whose cases guided its changes. It ran at its own doses, on flat faces, and is fitted to no case, but wasn't built blind to any. Growth counted, self-limited or not, at any temperature that the paper tried, unless one foreign solid stayed favoured. The figures are rev-vdW-DF2's. Its new cases are too few for a pass. Of 6 processes that grew the metal, it grew it in 3, but all of those are just old cases with one more dose. In 6 that grew an oxide or a nitride, it grew no metal, but nothing else either. For 7 precursors, its temperatures of decomposition were a mean 219 K from the published ones (42% of the absolute temperature; +162 K with its sign), or 120 K (23%; +40 K) if their carbon can become graphite, against 85 K for guessing their median. Many of the published ones are only upper bounds, and one is disputed. On the old cases, which are no test of the changes, it grew the metal in 19 of the 24 that did (RPBE in 4, and rev-vdW-DF2 in 2 if every adsorbate crowds every other), and wrongly in 3 of the 11 that didn't. It was off by 78 K (16%; +58 K) in 18 lowest reported temperatures of growth, against 47 K for guessing, and by 267 K (50%; +255 K) in 8 of decomposition, or 126 K (24%; +37 K) with graphite, against 86 K. Temperatures outside 50 to 650 °C count as those ends, and without graphite 9 of the 15 precursors didn't decompose below 650 °C. Most of the processes that grew the metal burn the ligands of Ru, Rh or Ir, and none confirms the model's growth from a chloride, or of a silicide or an aluminide. The model also missed our pass mark on published processes for Co, Cu, Ni, Pt, W and four nitrides, with no silicide or aluminide among them. They were listed beforehand, but the model was then changed after runs on closely related cycles, and a few weren't calculated. In rev-vdW-DF2 it grew the metal in 13 of 15 that did (7 if every adsorbate crowds every other, and 4 in RPBE), though two of those were only a Cu precursor's own decomposition. The count stayed at 13 until more of nitrogen's steps were added, which made it 14, but that came after these results had been seen, so the gain is no test. It grew the metal in just 2 of 12 more that had been set aside as poorer tests. It grew a conducting nitride in 2 of 10 that did, and only from 450 °C. Of 28 that gave an oxide, another nitride or nothing, it wrongly grew the conductor in 11 (4 with that crowding), and nothing in 14. With O₂ or O₃ as the only co-reactant, all 12 processes of Co, Cu, Ni and W really gave oxides, but it gave the metal in 7. It was off by a mean 122 K (23% of the absolute temperature; +89 K with its sign) in 11 lowest reported temperatures of growth, most of all on the nitrides, against 79 K for guessing their median. In 11 temperatures of decomposition, many only bounds and none on Cu or Ni, it was off by 264 K (51%; +264 K), or 135 K (26%; +84 K) with graphite, against 66 K. Those figures count as 650 °C the 2 that didn't grow below that, and the 7 that didn't decompose (1 with graphite)."], "members": [{"member": "Ir(C2H4)2Cp", "note": "No temperature can be given in RPBE. Any metal from the precursor by itself grows at this compound face's rates, though it would soon cover the face, so such growth may be false. The precursor's carbon has no sink in the model's main runs, so any that stays shuts the face, and limits the growth by assumption. A lack of deposition by the precursor alone, or a window's upper end, is therefore no sign that it's stable. In the other limit, if its carbon can also become graphite with no barrier, which may be too easy, the precursor alone first goes on depositing at 400 °C in rev-vdW-DF2. Only bare C atoms and chains become graphite, so any other fragments can jam the face, and delay that by over 100 K.", "rev-vdW-DF2": 723.0, "r²SCAN+rVV10": 748.0, "optB88-vdW": 698.0}, {"member": "Ir(CH2CHCH2)(CO)3", "note": "Any metal from the precursor by itself grows at this compound face's rates, though it would soon cover the face, so such growth may be false. The precursor's carbon has no sink in the model's main runs, so any that stays shuts the face, and limits the growth by assumption. A lack of deposition by the precursor alone, or a window's upper end, is therefore no sign that it's stable. In the other limit, if its carbon can also become graphite with no barrier, which may be too easy, the precursor alone first goes on depositing at 225 °C in rev-vdW-DF2. Only bare C atoms and chains become graphite, so any other fragments can jam the face, and delay that by over 100 K.", "rev-vdW-DF2": 498.0, "optB88-vdW": 498.0}, {"member": "Ir(CH2CHCH2)3", "note": "No temperature can be given in RPBE. Any metal from the precursor by itself grows at this compound face's rates, though it would soon cover the face, so such growth may be false. The precursor's carbon has no sink in the model's main runs, so any that stays shuts the face, and limits the growth by assumption. A lack of deposition by the precursor alone, or a window's upper end, is therefore no sign that it's stable. In the other limit, if its carbon can also become graphite with no barrier, which may be too easy, the precursor alone first goes on depositing at 225 °C in rev-vdW-DF2. Only bare C atoms and chains become graphite, so any other fragments can jam the face, and delay that by over 100 K.", "rev-vdW-DF2": 498.0}, {"member": "Ir(EtCp)(cod)", "note": "No temperature can be given in rev-vdW-DF2, r²SCAN+rVV10 and RPBE. Any metal from the precursor by itself grows at this compound face's rates, though it would soon cover the face, so such growth may be false. The precursor's carbon has no sink in the model's main runs, so any that stays shuts the face, and limits the growth by assumption. A lack of deposition by the precursor alone, or a window's upper end, is therefore no sign that it's stable. In the other limit, if its carbon can also become graphite with no barrier, which may be too easy, the precursor alone first goes on depositing at 500 °C in rev-vdW-DF2. Only bare C atoms and chains become graphite, so any other fragments can jam the face, and delay that by over 100 K.", "optB88-vdW": 798.0}, {"member": "Ir(Me-amd)(CO)2", "note": "Any metal from the precursor by itself grows at this compound face's rates, though it would soon cover the face, so such growth may be false. As the precursor lands, a ligand already lets go of much of its hold on the metal, so its binding includes that, and its first barriers aren't those of the whole molecule. Whether a search finds such a form is partly chance, and can make similar precursors' binding differ by over 2 eV. The precursor's carbon has no sink in the model's main runs, so any that stays shuts the face, and limits the growth by assumption. A lack of deposition by the precursor alone, or a window's upper end, is therefore no sign that it's stable. In the other limit, if its carbon can also become graphite with no barrier, which may be too easy, the precursor alone first goes on depositing at 225 °C in rev-vdW-DF2. Only bare C atoms and chains become graphite, so any other fragments can jam the face, and delay that by over 100 K.", "rev-vdW-DF2": 498.0, "r²SCAN+rVV10": 573.0, "optB88-vdW": 448.0, "RPBE": 448.0}, {"member": "Ir(acac)(CO)2", "note": "No temperature can be given in r²SCAN+rVV10, optB88-vdW and RPBE. With shared crowding, 873 K. Any metal from the precursor by itself grows at this compound face's rates, though it would soon cover the face, so such growth may be false. As the precursor lands, a ligand already lets go of much of its hold on the metal, so its binding includes that, and its first barriers aren't those of the whole molecule. Whether a search finds such a form is partly chance, and can make similar precursors' binding differ by over 2 eV. The precursor's carbon has no sink in the model's main runs, so any that stays shuts the face, and limits the growth by assumption. A lack of deposition by the precursor alone, or a window's upper end, is therefore no sign that it's stable. In the other limit, if its carbon can also become graphite with no barrier, which may be too easy, the precursor alone first goes on depositing at 550 °C in rev-vdW-DF2. Only bare C atoms and chains become graphite, so any other fragments can jam the face, and delay that by over 100 K. Near or below the simulated amounts of O*, DFT's layers rebuild the face or react, so their saturation is unsure, and a real face may go on reacting.", "rev-vdW-DF2": 823.0}, {"member": "Ir(acac)3", "note": "No temperature can be given in RPBE. Any metal from the precursor by itself grows at this compound face's rates, though it would soon cover the face, so such growth may be false. The precursor's carbon has no sink in the model's main runs, so any that stays shuts the face, and limits the growth by assumption. A lack of deposition by the precursor alone, or a window's upper end, is therefore no sign that it's stable. In the other limit, if its carbon can also become graphite with no barrier, which may be too easy, the precursor alone first goes on depositing at 250 °C in rev-vdW-DF2. Only bare C atoms and chains become graphite, so any other fragments can jam the face, and delay that by over 100 K.", "r²SCAN+rVV10": 598.0, "optB88-vdW": 623.0}, {"member": "IrCl(CO)3", "note": "Any metal from the precursor by itself grows at this compound face's rates, though it would soon cover the face, so such growth may be false. At 250 °C in optB88-vdW the deposit rises in step with the precursor's dose, though the precursor alone deposits almost nothing. That run has only the shared steps, and may crowd the precursor's own O, N or Si differently, so either result may be false. The precursor's carbon has no sink in the model's main runs, so any that stays shuts the face, and limits the growth by assumption. A lack of deposition by the precursor alone, or a window's upper end, is therefore no sign that it's stable. In the other limit, if its carbon can also become graphite with no barrier, which may be too easy, the precursor alone first goes on depositing at 325 °C in rev-vdW-DF2. Only bare C atoms and chains become graphite, so any other fragments can jam the face, and delay that by over 100 K. ", "rev-vdW-DF2": 598.0, "r²SCAN+rVV10": 623.0, "optB88-vdW": 623.0, "RPBE": 673.0}, {"member": "IrCl3", "note": "Any metal from the precursor by itself grows at this compound face's rates, though it would soon cover the face, so such growth may be false. In rev-vdW-DF2, if it is as volatile as IrI3, IrCl3's dose is over 10,000 times its vapour pressure at 50 to 600 °C, so it would probably just condense there. The model doesn't let it, so any growth there may be false. Near or below the simulated amounts of Cl*, DFT's layers rebuild the face or react, so their saturation is unsure, and a real face may go on reacting.", "rev-vdW-DF2": 448.0, "r²SCAN+rVV10": 473.0, "optB88-vdW": 473.0, "RPBE": 373.0}, {"member": "IrCp(CO)2", "note": "With shared crowding, 673 K. Any metal from the precursor by itself grows at this compound face's rates, though it would soon cover the face, so such growth may be false. As the precursor lands, a ligand already lets go of much of its hold on the metal, so its binding includes that, and its first barriers aren't those of the whole molecule. Whether a search finds such a form is partly chance, and can make similar precursors' binding differ by over 2 eV. The precursor's carbon has no sink in the model's main runs, so any that stays shuts the face, and limits the growth by assumption. A lack of deposition by the precursor alone, or a window's upper end, is therefore no sign that it's stable. In the other limit, if its carbon can also become graphite with no barrier, which may be too easy, the precursor alone first goes on depositing at 350 °C in rev-vdW-DF2. Only bare C atoms and chains become graphite, so any other fragments can jam the face, and delay that by over 100 K.", "rev-vdW-DF2": 648.0, "r²SCAN+rVV10": 723.0, "optB88-vdW": 648.0, "RPBE": 698.0}, {"member": "IrF6", "note": "None up to 923 K in rev-vdW-DF2, r²SCAN+rVV10, optB88-vdW and RPBE. Its outcome depends on steps whose tops weren't found. Near or below the simulated amounts of F*, DFT's layers rebuild the face or react, so their saturation is unsure, and a real face may go on reacting."}, {"member": "IrH(PF3)4", "note": "None up to 923 K in RPBE. With shared crowding, 873 K. Any metal from the precursor by itself grows at this compound face's rates, though it would soon cover the face, so such growth may be false. Near or below the simulated amounts of P*, DFT's layers rebuild the face or react, so their saturation is unsure, and a real face may go on reacting.", "rev-vdW-DF2": 898.0, "r²SCAN+rVV10": 923.0, "optB88-vdW": 873.0}]}, {"quantity": "the lowest temperature at which one dose of the precursor by itself leaves a C atom a nm² in broken ligands, in K", "methods_and_checks": ["Our own mean-field simulations of thermal ALD on one face of the film, every 25 °C from 50 to 650 °C, with rate constants from plane-wave DFT: rev-vdW-DF2's structures and vibrations, and each functional's single points. Doses are 10 Pa of the precursor for 2 s and 100 Pa of each co-reactant for 10 s. optB88-vdW is close kin to rev-vdW-DF2, and RPBE has no dispersion, which can give a molecule a false barrier to landing. The model has only the film's own surface and buries free carbon only where a quantity says so, so it can miss the decomposition that ends a real window. It assumes that by-products never return, so that an uphill cycle can run, that a dose of Si or B limits itself, and that just one layer of a compound film can react in a cycle, and mixes freely. It also assumes that H and a co-reactant's own species don't crowd the precursor's, though in DFT's layers they do. Many windows rest on that, so a note gives rev-vdW-DF2's value with shared crowding where it differs. Each cycle has its own list of steps, whose choice can change a carbon-bearing precursor's growth hundreds of times, and decide whether there is any. A full layer can jam, since a step's products need their whole size in it, which can give a false lack of growth. Growth can be very sensitive to those sizes: making one residue 7% smaller cut one cycle's a hundredfold, and giving fragments that differ only in H their own sizes, in place of one, moved some onsets by over 200 K, in several functionals alike. Growth counts as the film's where it's near its composition, the precursor doesn't go on depositing with its residues, and no one foreign solid stays favoured, with over one atom a nm² of its foreign elements on the face, through all the doses (in unlimited growth, the precursor's) of the last cycle, or of most of the last ones where they swing. One usually is after some dose, so a real film may be impure. Growth doesn't count as self-limited where a longer dose of the precursor, or of a co-reactant with Al or Zn, was found to raise the deposit steeply, to several layers. All four functionals put every checked deposition from a halide, a carbonyl or RuO4 too far uphill, by about half of its enthalpy's mean size, so a lack of growth, or etching, may be false even where they agree. This model missed our pass mark against published processes (70% of each outcome right, and temperatures within 50 K, better than guessing their median and 75% in order). So did an earlier version, whose cases guided its changes. It ran at its own doses, on flat faces, and is fitted to no case, but wasn't built blind to any. Growth counted, self-limited or not, at any temperature that the paper tried, unless one foreign solid stayed favoured. The figures are rev-vdW-DF2's. Its new cases are too few for a pass. Of 6 processes that grew the metal, it grew it in 3, but all of those are just old cases with one more dose. In 6 that grew an oxide or a nitride, it grew no metal, but nothing else either. For 7 precursors, its temperatures of decomposition were a mean 219 K from the published ones (42% of the absolute temperature; +162 K with its sign), or 120 K (23%; +40 K) if their carbon can become graphite, against 85 K for guessing their median. Many of the published ones are only upper bounds, and one is disputed. On the old cases, which are no test of the changes, it grew the metal in 19 of the 24 that did (RPBE in 4, and rev-vdW-DF2 in 2 if every adsorbate crowds every other), and wrongly in 3 of the 11 that didn't. It was off by 78 K (16%; +58 K) in 18 lowest reported temperatures of growth, against 47 K for guessing, and by 267 K (50%; +255 K) in 8 of decomposition, or 126 K (24%; +37 K) with graphite, against 86 K. Temperatures outside 50 to 650 °C count as those ends, and without graphite 9 of the 15 precursors didn't decompose below 650 °C. Most of the processes that grew the metal burn the ligands of Ru, Rh or Ir, and none confirms the model's growth from a chloride, or of a silicide or an aluminide. The model also missed our pass mark on published processes for Co, Cu, Ni, Pt, W and four nitrides, with no silicide or aluminide among them. They were listed beforehand, but the model was then changed after runs on closely related cycles, and a few weren't calculated. In rev-vdW-DF2 it grew the metal in 13 of 15 that did (7 if every adsorbate crowds every other, and 4 in RPBE), though two of those were only a Cu precursor's own decomposition. The count stayed at 13 until more of nitrogen's steps were added, which made it 14, but that came after these results had been seen, so the gain is no test. It grew the metal in just 2 of 12 more that had been set aside as poorer tests. It grew a conducting nitride in 2 of 10 that did, and only from 450 °C. Of 28 that gave an oxide, another nitride or nothing, it wrongly grew the conductor in 11 (4 with that crowding), and nothing in 14. With O₂ or O₃ as the only co-reactant, all 12 processes of Co, Cu, Ni and W really gave oxides, but it gave the metal in 7. It was off by a mean 122 K (23% of the absolute temperature; +89 K with its sign) in 11 lowest reported temperatures of growth, most of all on the nitrides, against 79 K for guessing their median. In 11 temperatures of decomposition, many only bounds and none on Cu or Ni, it was off by 264 K (51%; +264 K), or 135 K (26%; +84 K) with graphite, against 66 K. Those figures count as 650 °C the 2 that didn't grow below that, and the 7 that didn't decompose (1 with graphite)."], "members": [{"member": "Ir(C2H4)2Cp", "note": "None up to 923 K in RPBE. Perhaps lower in r²SCAN+rVV10. Any metal from the precursor by itself grows at this compound face's rates, though it would soon cover the face, so such growth may be false. The precursor's carbon has no sink in the model's main runs, so any that stays shuts the face, and limits the growth by assumption. A lack of deposition by the precursor alone, or a window's upper end, is therefore no sign that it's stable. In the other limit, if its carbon can also become graphite with no barrier, which may be too easy, the precursor alone first goes on depositing at 400 °C in rev-vdW-DF2. Only bare C atoms and chains become graphite, so any other fragments can jam the face, and delay that by over 100 K.", "optB88-vdW": 498.0}, {"member": "Ir(CH2CHCH2)(CO)3", "note": "Perhaps lower in rev-vdW-DF2, r²SCAN+rVV10, optB88-vdW and RPBE. Any metal from the precursor by itself grows at this compound face's rates, though it would soon cover the face, so such growth may be false. The precursor's carbon has no sink in the model's main runs, so any that stays shuts the face, and limits the growth by assumption. A lack of deposition by the precursor alone, or a window's upper end, is therefore no sign that it's stable. In the other limit, if its carbon can also become graphite with no barrier, which may be too easy, the precursor alone first goes on depositing at 225 °C in rev-vdW-DF2. Only bare C atoms and chains become graphite, so any other fragments can jam the face, and delay that by over 100 K."}, {"member": "Ir(CH2CHCH2)3", "note": "None up to 923 K in RPBE. Perhaps lower in rev-vdW-DF2, r²SCAN+rVV10 and optB88-vdW. With shared crowding, 348 K. Any metal from the precursor by itself grows at this compound face's rates, though it would soon cover the face, so such growth may be false. The precursor's carbon has no sink in the model's main runs, so any that stays shuts the face, and limits the growth by assumption. A lack of deposition by the precursor alone, or a window's upper end, is therefore no sign that it's stable. In the other limit, if its carbon can also become graphite with no barrier, which may be too easy, the precursor alone first goes on depositing at 225 °C in rev-vdW-DF2. Only bare C atoms and chains become graphite, so any other fragments can jam the face, and delay that by over 100 K."}, {"member": "Ir(EtCp)(cod)", "note": "None up to 923 K in RPBE. Perhaps lower in rev-vdW-DF2, r²SCAN+rVV10 and optB88-vdW. Any metal from the precursor by itself grows at this compound face's rates, though it would soon cover the face, so such growth may be false. The precursor's carbon has no sink in the model's main runs, so any that stays shuts the face, and limits the growth by assumption. A lack of deposition by the precursor alone, or a window's upper end, is therefore no sign that it's stable. In the other limit, if its carbon can also become graphite with no barrier, which may be too easy, the precursor alone first goes on depositing at 500 °C in rev-vdW-DF2. Only bare C atoms and chains become graphite, so any other fragments can jam the face, and delay that by over 100 K."}, {"member": "Ir(Me-amd)(CO)2", "note": "Perhaps lower in rev-vdW-DF2, r²SCAN+rVV10 and optB88-vdW. Any metal from the precursor by itself grows at this compound face's rates, though it would soon cover the face, so such growth may be false. As the precursor lands, a ligand already lets go of much of its hold on the metal, so its binding includes that, and its first barriers aren't those of the whole molecule. Whether a search finds such a form is partly chance, and can make similar precursors' binding differ by over 2 eV. The precursor's carbon has no sink in the model's main runs, so any that stays shuts the face, and limits the growth by assumption. A lack of deposition by the precursor alone, or a window's upper end, is therefore no sign that it's stable. In the other limit, if its carbon can also become graphite with no barrier, which may be too easy, the precursor alone first goes on depositing at 225 °C in rev-vdW-DF2. Only bare C atoms and chains become graphite, so any other fragments can jam the face, and delay that by over 100 K.", "RPBE": 373.0}, {"member": "Ir(acac)(CO)2", "note": "Perhaps lower in rev-vdW-DF2, r²SCAN+rVV10, optB88-vdW and RPBE. Any metal from the precursor by itself grows at this compound face's rates, though it would soon cover the face, so such growth may be false. As the precursor lands, a ligand already lets go of much of its hold on the metal, so its binding includes that, and its first barriers aren't those of the whole molecule. Whether a search finds such a form is partly chance, and can make similar precursors' binding differ by over 2 eV. The precursor's carbon has no sink in the model's main runs, so any that stays shuts the face, and limits the growth by assumption. A lack of deposition by the precursor alone, or a window's upper end, is therefore no sign that it's stable. In the other limit, if its carbon can also become graphite with no barrier, which may be too easy, the precursor alone first goes on depositing at 550 °C in rev-vdW-DF2. Only bare C atoms and chains become graphite, so any other fragments can jam the face, and delay that by over 100 K. Near or below the simulated amounts of O*, DFT's layers rebuild the face or react, so their saturation is unsure, and a real face may go on reacting."}, {"member": "Ir(acac)3", "note": "None up to 923 K in RPBE. Any metal from the precursor by itself grows at this compound face's rates, though it would soon cover the face, so such growth may be false. The precursor's carbon has no sink in the model's main runs, so any that stays shuts the face, and limits the growth by assumption. A lack of deposition by the precursor alone, or a window's upper end, is therefore no sign that it's stable. In the other limit, if its carbon can also become graphite with no barrier, which may be too easy, the precursor alone first goes on depositing at 250 °C in rev-vdW-DF2. Only bare C atoms and chains become graphite, so any other fragments can jam the face, and delay that by over 100 K.", "rev-vdW-DF2": 373.0, "r²SCAN+rVV10": 348.0, "optB88-vdW": 423.0}, {"member": "IrCl(CO)3", "note": "None up to 923 K in rev-vdW-DF2, r²SCAN+rVV10, optB88-vdW and RPBE. Any metal from the precursor by itself grows at this compound face's rates, though it would soon cover the face, so such growth may be false. At 250 °C in optB88-vdW the deposit rises in step with the precursor's dose, though the precursor alone deposits almost nothing. That run has only the shared steps, and may crowd the precursor's own O, N or Si differently, so either result may be false. The precursor's carbon has no sink in the model's main runs, so any that stays shuts the face, and limits the growth by assumption. A lack of deposition by the precursor alone, or a window's upper end, is therefore no sign that it's stable. In the other limit, if its carbon can also become graphite with no barrier, which may be too easy, the precursor alone first goes on depositing at 325 °C in rev-vdW-DF2. Only bare C atoms and chains become graphite, so any other fragments can jam the face, and delay that by over 100 K. "}, {"member": "IrCp(CO)2", "note": "Perhaps lower in rev-vdW-DF2, r²SCAN+rVV10 and optB88-vdW. With shared crowding, 473 K. Any metal from the precursor by itself grows at this compound face's rates, though it would soon cover the face, so such growth may be false. As the precursor lands, a ligand already lets go of much of its hold on the metal, so its binding includes that, and its first barriers aren't those of the whole molecule. Whether a search finds such a form is partly chance, and can make similar precursors' binding differ by over 2 eV. The precursor's carbon has no sink in the model's main runs, so any that stays shuts the face, and limits the growth by assumption. A lack of deposition by the precursor alone, or a window's upper end, is therefore no sign that it's stable. In the other limit, if its carbon can also become graphite with no barrier, which may be too easy, the precursor alone first goes on depositing at 350 °C in rev-vdW-DF2. Only bare C atoms and chains become graphite, so any other fragments can jam the face, and delay that by over 100 K.", "RPBE": 348.0}]}, {"quantity": "the lowest temperature at which the precursor by itself goes on depositing if its carbon can also become graphite with no barrier, in K", "methods_and_checks": ["Our own mean-field simulations of thermal ALD on one face of the film, every 25 °C from 50 to 650 °C, with rate constants from plane-wave DFT: rev-vdW-DF2's structures and vibrations, and each functional's single points. Doses are 10 Pa of the precursor for 2 s and 100 Pa of each co-reactant for 10 s. optB88-vdW is close kin to rev-vdW-DF2, and RPBE has no dispersion, which can give a molecule a false barrier to landing. The model has only the film's own surface and buries free carbon only where a quantity says so, so it can miss the decomposition that ends a real window. It assumes that by-products never return, so that an uphill cycle can run, that a dose of Si or B limits itself, and that just one layer of a compound film can react in a cycle, and mixes freely. It also assumes that H and a co-reactant's own species don't crowd the precursor's, though in DFT's layers they do. Many windows rest on that, so a note gives rev-vdW-DF2's value with shared crowding where it differs. Each cycle has its own list of steps, whose choice can change a carbon-bearing precursor's growth hundreds of times, and decide whether there is any. A full layer can jam, since a step's products need their whole size in it, which can give a false lack of growth. Growth can be very sensitive to those sizes: making one residue 7% smaller cut one cycle's a hundredfold, and giving fragments that differ only in H their own sizes, in place of one, moved some onsets by over 200 K, in several functionals alike. Growth counts as the film's where it's near its composition, the precursor doesn't go on depositing with its residues, and no one foreign solid stays favoured, with over one atom a nm² of its foreign elements on the face, through all the doses (in unlimited growth, the precursor's) of the last cycle, or of most of the last ones where they swing. One usually is after some dose, so a real film may be impure. Growth doesn't count as self-limited where a longer dose of the precursor, or of a co-reactant with Al or Zn, was found to raise the deposit steeply, to several layers. All four functionals put every checked deposition from a halide, a carbonyl or RuO4 too far uphill, by about half of its enthalpy's mean size, so a lack of growth, or etching, may be false even where they agree. This model missed our pass mark against published processes (70% of each outcome right, and temperatures within 50 K, better than guessing their median and 75% in order). So did an earlier version, whose cases guided its changes. It ran at its own doses, on flat faces, and is fitted to no case, but wasn't built blind to any. Growth counted, self-limited or not, at any temperature that the paper tried, unless one foreign solid stayed favoured. The figures are rev-vdW-DF2's. Its new cases are too few for a pass. Of 6 processes that grew the metal, it grew it in 3, but all of those are just old cases with one more dose. In 6 that grew an oxide or a nitride, it grew no metal, but nothing else either. For 7 precursors, its temperatures of decomposition were a mean 219 K from the published ones (42% of the absolute temperature; +162 K with its sign), or 120 K (23%; +40 K) if their carbon can become graphite, against 85 K for guessing their median. Many of the published ones are only upper bounds, and one is disputed. On the old cases, which are no test of the changes, it grew the metal in 19 of the 24 that did (RPBE in 4, and rev-vdW-DF2 in 2 if every adsorbate crowds every other), and wrongly in 3 of the 11 that didn't. It was off by 78 K (16%; +58 K) in 18 lowest reported temperatures of growth, against 47 K for guessing, and by 267 K (50%; +255 K) in 8 of decomposition, or 126 K (24%; +37 K) with graphite, against 86 K. Temperatures outside 50 to 650 °C count as those ends, and without graphite 9 of the 15 precursors didn't decompose below 650 °C. Most of the processes that grew the metal burn the ligands of Ru, Rh or Ir, and none confirms the model's growth from a chloride, or of a silicide or an aluminide. The model also missed our pass mark on published processes for Co, Cu, Ni, Pt, W and four nitrides, with no silicide or aluminide among them. They were listed beforehand, but the model was then changed after runs on closely related cycles, and a few weren't calculated. In rev-vdW-DF2 it grew the metal in 13 of 15 that did (7 if every adsorbate crowds every other, and 4 in RPBE), though two of those were only a Cu precursor's own decomposition. The count stayed at 13 until more of nitrogen's steps were added, which made it 14, but that came after these results had been seen, so the gain is no test. It grew the metal in just 2 of 12 more that had been set aside as poorer tests. It grew a conducting nitride in 2 of 10 that did, and only from 450 °C. Of 28 that gave an oxide, another nitride or nothing, it wrongly grew the conductor in 11 (4 with that crowding), and nothing in 14. With O₂ or O₃ as the only co-reactant, all 12 processes of Co, Cu, Ni and W really gave oxides, but it gave the metal in 7. It was off by a mean 122 K (23% of the absolute temperature; +89 K with its sign) in 11 lowest reported temperatures of growth, most of all on the nitrides, against 79 K for guessing their median. In 11 temperatures of decomposition, many only bounds and none on Cu or Ni, it was off by 264 K (51%; +264 K), or 135 K (26%; +84 K) with graphite, against 66 K. Those figures count as 650 °C the 2 that didn't grow below that, and the 7 that didn't decompose (1 with graphite)."], "members": [{"member": "Ir(C2H4)2Cp", "note": "No temperature can be given in RPBE. Any metal from the precursor by itself grows at this compound face's rates, though it would soon cover the face, so such growth may be false. The precursor's carbon has no sink in the model's main runs, so any that stays shuts the face, and limits the growth by assumption. A lack of deposition by the precursor alone, or a window's upper end, is therefore no sign that it's stable. In the other limit, if its carbon can also become graphite with no barrier, which may be too easy, the precursor alone first goes on depositing at 400 °C in rev-vdW-DF2. Only bare C atoms and chains become graphite, so any other fragments can jam the face, and delay that by over 100 K.", "rev-vdW-DF2": 673.0, "r²SCAN+rVV10": 723.0, "optB88-vdW": 673.0}, {"member": "Ir(CH2CHCH2)(CO)3", "note": "Any metal from the precursor by itself grows at this compound face's rates, though it would soon cover the face, so such growth may be false. The precursor's carbon has no sink in the model's main runs, so any that stays shuts the face, and limits the growth by assumption. A lack of deposition by the precursor alone, or a window's upper end, is therefore no sign that it's stable. In the other limit, if its carbon can also become graphite with no barrier, which may be too easy, the precursor alone first goes on depositing at 225 °C in rev-vdW-DF2. Only bare C atoms and chains become graphite, so any other fragments can jam the face, and delay that by over 100 K.", "rev-vdW-DF2": 498.0, "optB88-vdW": 498.0}, {"member": "Ir(CH2CHCH2)3", "note": "No temperature can be given in RPBE. Any metal from the precursor by itself grows at this compound face's rates, though it would soon cover the face, so such growth may be false. The precursor's carbon has no sink in the model's main runs, so any that stays shuts the face, and limits the growth by assumption. A lack of deposition by the precursor alone, or a window's upper end, is therefore no sign that it's stable. In the other limit, if its carbon can also become graphite with no barrier, which may be too easy, the precursor alone first goes on depositing at 225 °C in rev-vdW-DF2. Only bare C atoms and chains become graphite, so any other fragments can jam the face, and delay that by over 100 K.", "rev-vdW-DF2": 498.0}, {"member": "Ir(EtCp)(cod)", "note": "No temperature can be given in RPBE. Any metal from the precursor by itself grows at this compound face's rates, though it would soon cover the face, so such growth may be false. The precursor's carbon has no sink in the model's main runs, so any that stays shuts the face, and limits the growth by assumption. A lack of deposition by the precursor alone, or a window's upper end, is therefore no sign that it's stable. In the other limit, if its carbon can also become graphite with no barrier, which may be too easy, the precursor alone first goes on depositing at 500 °C in rev-vdW-DF2. Only bare C atoms and chains become graphite, so any other fragments can jam the face, and delay that by over 100 K.", "rev-vdW-DF2": 773.0, "r²SCAN+rVV10": 798.0, "optB88-vdW": 773.0}, {"member": "Ir(Me-amd)(CO)2", "note": "Any metal from the precursor by itself grows at this compound face's rates, though it would soon cover the face, so such growth may be false. As the precursor lands, a ligand already lets go of much of its hold on the metal, so its binding includes that, and its first barriers aren't those of the whole molecule. Whether a search finds such a form is partly chance, and can make similar precursors' binding differ by over 2 eV. The precursor's carbon has no sink in the model's main runs, so any that stays shuts the face, and limits the growth by assumption. A lack of deposition by the precursor alone, or a window's upper end, is therefore no sign that it's stable. In the other limit, if its carbon can also become graphite with no barrier, which may be too easy, the precursor alone first goes on depositing at 225 °C in rev-vdW-DF2. Only bare C atoms and chains become graphite, so any other fragments can jam the face, and delay that by over 100 K.", "rev-vdW-DF2": 498.0, "r²SCAN+rVV10": 573.0, "optB88-vdW": 448.0, "RPBE": 448.0}, {"member": "Ir(acac)(CO)2", "note": "No temperature can be given in r²SCAN+rVV10, optB88-vdW and RPBE. With shared crowding, 873 K. Any metal from the precursor by itself grows at this compound face's rates, though it would soon cover the face, so such growth may be false. As the precursor lands, a ligand already lets go of much of its hold on the metal, so its binding includes that, and its first barriers aren't those of the whole molecule. Whether a search finds such a form is partly chance, and can make similar precursors' binding differ by over 2 eV. The precursor's carbon has no sink in the model's main runs, so any that stays shuts the face, and limits the growth by assumption. A lack of deposition by the precursor alone, or a window's upper end, is therefore no sign that it's stable. In the other limit, if its carbon can also become graphite with no barrier, which may be too easy, the precursor alone first goes on depositing at 550 °C in rev-vdW-DF2. Only bare C atoms and chains become graphite, so any other fragments can jam the face, and delay that by over 100 K. Near or below the simulated amounts of O*, DFT's layers rebuild the face or react, so their saturation is unsure, and a real face may go on reacting.", "rev-vdW-DF2": 823.0}, {"member": "Ir(acac)3", "note": "No temperature can be given in RPBE. Any metal from the precursor by itself grows at this compound face's rates, though it would soon cover the face, so such growth may be false. The precursor's carbon has no sink in the model's main runs, so any that stays shuts the face, and limits the growth by assumption. A lack of deposition by the precursor alone, or a window's upper end, is therefore no sign that it's stable. In the other limit, if its carbon can also become graphite with no barrier, which may be too easy, the precursor alone first goes on depositing at 250 °C in rev-vdW-DF2. Only bare C atoms and chains become graphite, so any other fragments can jam the face, and delay that by over 100 K.", "r²SCAN+rVV10": 598.0, "optB88-vdW": 623.0}, {"member": "IrCl(CO)3", "note": "Any metal from the precursor by itself grows at this compound face's rates, though it would soon cover the face, so such growth may be false. At 250 °C in optB88-vdW the deposit rises in step with the precursor's dose, though the precursor alone deposits almost nothing. That run has only the shared steps, and may crowd the precursor's own O, N or Si differently, so either result may be false. The precursor's carbon has no sink in the model's main runs, so any that stays shuts the face, and limits the growth by assumption. A lack of deposition by the precursor alone, or a window's upper end, is therefore no sign that it's stable. In the other limit, if its carbon can also become graphite with no barrier, which may be too easy, the precursor alone first goes on depositing at 325 °C in rev-vdW-DF2. Only bare C atoms and chains become graphite, so any other fragments can jam the face, and delay that by over 100 K. ", "rev-vdW-DF2": 598.0, "r²SCAN+rVV10": 623.0, "optB88-vdW": 623.0, "RPBE": 673.0}, {"member": "IrCp(CO)2", "note": "With shared crowding, 648 K. Any metal from the precursor by itself grows at this compound face's rates, though it would soon cover the face, so such growth may be false. As the precursor lands, a ligand already lets go of much of its hold on the metal, so its binding includes that, and its first barriers aren't those of the whole molecule. Whether a search finds such a form is partly chance, and can make similar precursors' binding differ by over 2 eV. The precursor's carbon has no sink in the model's main runs, so any that stays shuts the face, and limits the growth by assumption. A lack of deposition by the precursor alone, or a window's upper end, is therefore no sign that it's stable. In the other limit, if its carbon can also become graphite with no barrier, which may be too easy, the precursor alone first goes on depositing at 350 °C in rev-vdW-DF2. Only bare C atoms and chains become graphite, so any other fragments can jam the face, and delay that by over 100 K.", "rev-vdW-DF2": 623.0, "r²SCAN+rVV10": 673.0, "optB88-vdW": 623.0, "RPBE": 723.0}]}, {"quantity": "the width of the film's window of self-limited growth up to 400 °C, in K (25 for each temperature in it)"}]}